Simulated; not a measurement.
{"formula": "BaLuF5", "space_group": "C2/c", "property": "orbital make-up of the electronic states", "method": {"name": "r²SCAN, with Löwdin's projections of the states", "program": "our DFT code", "known_error": "In our tests on 61 crystals, our DFT code and VASP agreed within 0.05 eV on a centre and 1 point on a share nine times in ten, but another choice of orbitals often changes a share by 10 to 60% of itself, and typically moves a centre by 0.1 eV, or by 0.3 for an early metal's d and 0.7 for a metal's p."}, "notes": ["Our DFT code projects the states on free atoms' orbitals, made orthogonal by Löwdin's method, and our own script averages over energy, so counts and shares are approximate.", "A shell's centre is the mean energy of the middle 80% of its filled states, over all its element's atoms, and its marks are the means around their 10% and 90% points. Its count includes its share of the bonds, so a formally empty shell has one too.", "What a shell has below the lowest energy that is counted, as in the 2s bands of N, O and F, is left out, so its count can be short.", "Energies are from the valence-band top, and states are counted down to −12 eV, or −17 for Ba 5p. A shell may have gaps between its marks, so its centre is a mean and needn't be a level. Weight in a distant band can pull a mark far out, and the centre too.", "The shares of the highest filled and the lowest empty state are means over any states that are degenerate with them. Those within 0.3 eV can differ, since a flatter band nearby can outweigh that state.", "The empty d shell of Ba is projected on for the shares, and not for the counts.", "The d shells of Ba and Lu are wide enough to take in part of the neighbours' states, so their weight in the filled states can be too high.", "r²SCAN puts Lu's filled 4f levels too high, so their centre is too shallow, and their share of the highest filled states can be too high.", "These states are calculated without spin–orbit coupling, which would split Ba 5p and Lu 4f.", "The remaining notes are on the crystal's structure and ground state.", "r²SCAN puts Lu's filled 4f levels above fluorine's 2p band, so a fluoride's gap can be too narrow in r²SCAN. In our tests two Lu fluorides' gaps lay 1.2 to 1.3 eV under those with Y in place of Lu, against 0.2 to 0.3 in HSE06.", "The gap of a halide in r²SCAN is typically 25 to 35% too narrow, by our tests."], "caution": "Some of these results are doubtful; see the notes after them.", "structure": {"cell": {"a": 4.401, "b": 15.986, "c": 5.796, "beta": 92.53}, "sites": [["Ba", "4e", 0, 0.1713, 0.25], ["Lu", "4e", 0, 0.4267, 0.25], ["F", "4e", 0, 0.8832, 0.25], ["F", "8f", 0.0114, 0.3179, 0.013], ["F", "8f", 0.2268, 0.4673, 0.5906]], "relaxed_in": "r²SCAN", "starting_structure": "a guess, made by putting other elements into another crystal's structure, and relaxing or resizing it with learned potentials"}, "values": {"filled_shells": {"Ba 5p": {"electrons_per_atom": 5.9, "centre_eV": -8.71, "lower_mark_eV": -8.8, "upper_mark_eV": -7.1}, "Lu 5d": {"electrons_per_atom": 1.0, "centre_eV": -2.61, "lower_mark_eV": -3.6, "upper_mark_eV": -1.5}, "Lu 4f": {"electrons_per_atom": 14.0, "centre_eV": -0.34, "lower_mark_eV": -1.1, "upper_mark_eV": -0.1}, "F 2p": {"electrons_per_atom": 5.7, "centre_eV": -1.78, "lower_mark_eV": -3.0, "upper_mark_eV": -0.6}}, "shares_within_0.3_eV_of_the_valence_band_top_percent": {"Lu 4f": 79, "F 2p": 20}, "shares_within_0.3_eV_of_the_conduction_band_bottom_percent": {"Lu 5d": 22, "Ba 5d": 4, "F 2p": 2, "the rest": 71}, "shares_of_the_highest_filled_state_percent": {"Lu 4f": 60, "F 2p": 40}, "shares_of_the_lowest_empty_state_percent": {"Lu 5d": 13, "Ba 5d": 1, "F 2p": 1, "the rest": 85}}, "ground_state": {"method": "r²SCAN", "program": "our DFT code", "energy_above_hull_meV_per_atom": 0, "magnetic_order": "none"}, "notes_on_the_results": {"notes": ["The highest energy at which Ba 5p holds most of the states is −8.52 eV, and the next band begins 5.00 eV above that.", "The rest of the states lies in shells that aren't named, such as most elements' outer s, or in no orbital, as between the atoms. At the conduction-band bottom it is so large that the named shells are a poor description. Most metals' empty p shells aren't projected on, so their neighbours' counts and shares take in part of that weight."]}, "run_times": {"this_property": ["Our DFT code, r²SCAN single point with density of states, 2 runs (14 atoms, 180 k-points, 1,690-point k-mesh for the density of states): 31 to 75 s each on 16 vCPUs.", "Of these, the runs added for the analysis of the shells (methods run: r²SCAN) used 20 vCPU-minutes.", "Of these, the runs added for the analysis of the band edges (methods run: r²SCAN) used 8.3 vCPU-minutes.", "A calculation may also rest on runs that weren't added for it."]}}